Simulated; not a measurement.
{"property": "local vibrational modes of a defect", "host": "In₀.₅Ga₀.₅As, with In and Ga in alternate (001) planes (the real alloy is mostly random)", "formula": "InGaAs2", "defect": "Si on a site of Ga", "symbol": "Si_Ga", "charge": "+1", "space_group_of_the_host": "P-4m2", "series": ["Local modes of an atom on a site of Ga in In₀.₅Ga₀.₅As, with In and Ga in alternate (001) planes (the real alloy is mostly random)", "Local modes of Si_Ga in In₀.₅Ga₀.₅As, with In and Ga in alternate (001) planes (the real alloy is mostly random), by charge", "Local modes of Si_Ga(+1) across hosts"], "method": "Every value is calculated by DFT, and not measured, in the plane-wave PAW program VASP 6.6.1, and is in the meta-GGA r²SCAN unless it's under another method's name. The cell has 64 sites, on the lattice of r²SCAN in our DFT code, with a shifted 2×2×2 k-mesh, a cutoff of 500 eV and the PAW files As_GW, Ga_d_GW, In_d and Si. Its charge has a uniform background, and its forces no correction for that. Each run began with a rough one in PBEsol, from neutral atoms, whose mismatch in charge can set off a BRMIX warning there. The form and spin that it starts from were the lowest at this charge in HSE06, in a search of many sites, shapes and spins in our DFT code, on an earlier build, in which this charge is stable for some Fermi levels. That leaves out states whose carrier spreads into the host's bands. Such a search misses a lower form in about 4% of cases. r²SCAN relaxed that start, and moved the light atom (Si#1) by ±0.02 Å along three axes. The other force constants began as the perfect supercell's in r²SCAN, with guessed springs for new bonds. Those that a local mode needs were then calculated, by further moves along it, until at least 95% of it lay along calculated moves. That analysis is by our own code. To compare methods, r²SCAN, the screened hybrid HSE06 and the GGAs PBEsol and RPBE were each set to relax the defect in a cell of 64 sites with one k-point, and to move it there along the highest of those modes, up to three (only the highest of a degenerate set), allowing for a small change in their shape. All keep that one lattice. Each method's own would change its values. There is no dispersion term, spin–orbit coupling, temperature or zero-point expansion of the lattice.", "lab_check": "For modes of heavier atoms, r²SCAN passed a check against 45 measured lines in semiconductors, with none in an oxide. It found no mode for one. Its harmonic values of the rest were 2.0% off on average and 9% at worst, and its changes between defects in one host were 8% off, with the right sign in 269 of the 270 that were over 3%. HSE06 was about 2% off, and PBEsol and RPBE 3 to 4% too low. Over both H and heavier atoms, 45 isotope shifts were 4.6% off. Most of the measured lines were read in abstracts, reviews and tables, and no mode in a gap of the host's bands was among them.", "known_error": "No larger cell was tried in this host. In silicon, a cell of this size with this k-mesh mostly gave wavenumbers up to 3% lower than one of 216 sites, and another structure for H beside Pt or Ag. Harder PAW files at 950 eV changed 115 defects' modes by 0.5% on average and 7% at most. Moving every atom changed three defects' by at most 0.2%. A mode near a band's edge can count as local in one cell and not in another, and one can be missed if it's weakly localised, above all in a gap, or if it lies mostly on a displaced neighbour. Under 1,000 cm⁻¹ HSE06's values, which come from its forces, are now and then rough. ", "definitions": "A local mode here lies outside the perfect crystal's phonon bands (over 1% above their top, or in a gap and 2.5% clear of them), and has at least 30% of its kinetic energy on the light atoms and their neighbours. The defect's other atoms may have modes of their own, which are given apart, and only where they were calculated and lie over 2% above the bands. The point group is that of the atoms within about 3 Å of the defect, to 0.05 Å. Modes that it makes degenerate are given as one, at their mean, since the cell's shape and its k-points can split them, and can lower the point group too. Wavenumbers are harmonic unless they're called anharmonic, and are for each element's commonest isotope. Whether a mode shows in infrared absorption or Raman scattering isn't calculated. A light atom's force constants and own wavenumbers are with every other atom held, along its three principal axes, and aren't lines of a spectrum. Its quartiles are those of the wavenumbers among which its kinetic energy along that axis is shared once all atoms move. Inside the host's bands these are rough, since they rest mostly on the perfect crystal's force constants, and are no sharp lines. A small v is a vacancy.", "notes": ["The perfect host's force constants were partly calculated with the PAW file In_d_GW in place of In_d."], "structure_in_r²SCAN": {"shape": "One Si lies on a 4-fold site of Ga, with 4 As at 2.41 Å.", "point_group": "D2d", "atoms_Å": {"Si#1": "0.000 0.000 0.000", "As#2": "-2.011 -0.001 -1.331", "As#3": "0.001 -2.011 1.332", "As#4": "2.011 -0.001 -1.331", "As#5": "0.000 2.010 1.332"}, "largest_force_left_eV/Å": 0.006}, "electrons_in_r²SCAN": {"net_spin_μB": 0, "least_gap_within_one_spin_at_the_k_point_eV": 1.31, "energies_of_other_net_spins_above_it_unrelaxed_with_64_sites_and_one_k_point_eV": {"2 μB": 1.27}}, "top_of_the_host's_phonon_bands_in_r²SCAN": "267 cm⁻¹, from the force constants of a perfect cell of 216 sites. Those lack the long-range field of the longest longitudinal optical waves, which may lie higher, or in a gap. Without that field a gap among the optical bands can also close, and a mode in it then isn't listed.", "local_modes": [{"r²SCAN_wavenumber_cm⁻¹": 353, "degeneracy": 2, "split_in_this_cell_into_cm⁻¹": [353, 353], "lies": "32% above the host's phonon bands", "shares_of_its_kinetic_energy": {"Si#1": 0.83, "As#5": 0.04, "As#2": 0.04, "As#4": 0.04, "As#3": 0.04}, "isotopes_in_r²SCAN": [{"change": "³⁰Si in place of ²⁸Si at Si#1", "wavenumber_cm⁻¹": 343, "shift_cm⁻¹": -9.9}], "by_method_with_64_sites_and_one_k_point_cm⁻¹": {"r²SCAN": 355, "HSE06": 367, "PBEsol": 342, "RPBE": 360}, "methods'_range_as_%_of_their_mean": 7.2}, {"r²SCAN_wavenumber_cm⁻¹": 348, "degeneracy": 1, "lies": "30% above the host's phonon bands", "shares_of_its_kinetic_energy": {"Si#1": 0.81, "As#3": 0.04, "As#4": 0.04, "As#2": 0.04, "As#5": 0.04}, "moves_for_a_longest_of_1": {"Si#1": "0.02 0.03 -1.00", "As#2": "0.07 0.00 0.11", "As#3": "0.00 -0.08 0.12", "As#4": "-0.07 0.00 0.12", "As#5": "0.00 0.07 0.11"}, "changes_of_bonds_with_those_moves": {"Si#1–As#2": -0.66, "Si#1–As#5": 0.65, "Si#1–As#4": -0.69, "Si#1–As#3": 0.7}, "direction_of_Si#1's_move": "2° from the c axis", "isotopes_in_r²SCAN": [{"change": "³⁰Si in place of ²⁸Si at Si#1", "wavenumber_cm⁻¹": 339, "shift_cm⁻¹": -9.5}], "by_method_with_64_sites_and_one_k_point_cm⁻¹": {"r²SCAN": 351, "HSE06": 357, "PBEsol": 338, "RPBE": 356}, "methods'_range_as_%_of_their_mean": 5.5}], "light_atoms_in_r²SCAN": [{"atom": "Si#1", "neighbours_Å": {"As#2": 2.411, "As#5": 2.412, "As#4": 2.412, "As#3": 2.412}, "principal_axes": [{"axis": "-1.00 0.02 -0.01", "force_constant_eV/Å²": 11.0, "own_wavenumber_cm⁻¹": 326, "quartiles_cm⁻¹": [350, 350, 350]}, {"axis": "0.02 1.00 0.02", "force_constant_eV/Å²": 10.9, "own_wavenumber_cm⁻¹": 326, "quartiles_cm⁻¹": [350, 350, 350]}, {"axis": "0.01 0.02 -1.00", "force_constant_eV/Å²": 10.5, "own_wavenumber_cm⁻¹": 320, "quartiles_cm⁻¹": [350, 350, 350]}]}], "bonds_by_method_with_64_sites_and_one_k_point_Å": {"mean from Si#1 to As#2, As#5, As#4 and As#3": {"r²SCAN": 2.411, "HSE06": 2.409, "PBEsol": 2.418, "RPBE": 2.407}}, "host_crystal": {"primitive_cell_Å": ["4.1530 0.0000 0.0000", "0.0000 4.1530 0.0000", "0.0000 0.0000 5.9224"], "supercell_matrices": {"64 sites": [[2, -2, 0], [2, 2, 0], [0, 0, 2]]}}, "run_times": ["r²SCAN relaxation, force constants and local modes, in VASP, in the small cell, on a 2×2×2 k-mesh (64 atoms): 2,919 s on 32 vCPUs (AMD EPYC).", "r²SCAN relaxation and displacements, in VASP, in the small cell (64 atoms): 1,066 s on 16 vCPUs (AMD EPYC).", "HSE06 relaxation and displacements, in VASP, in the small cell (64 atoms): 1,901 s on 32 vCPUs (AMD EPYC).", "PBEsol relaxation and displacements, in VASP, in the small cell (64 atoms): 227 s on 16 vCPUs (Intel Xeon).", "RPBE relaxation and displacements, in VASP, in the small cell (64 atoms): 247 s on 16 vCPUs (AMD EPYC).", "r²SCAN single point at another spin, in VASP, in the small cell (64 atoms): 115 s on 32 vCPUs (AMD EPYC)."]}